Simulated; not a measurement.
{"series": "Mo clusters on monolayer MoTe₂", "what_changes": "the number of atoms", "about": "These values are gathered from the members' own records, and the series may have further members that aren't given here. A pair of members is compared in the methods that have both. The methods disagree on it if two put it in opposite orders, each by more than any stated margin, and it's otherwise too close to tell if one is within that margin. Signs are counted likewise. A percentage is null where the mean size is within the margin. Agreement between methods doesn't show that they're right.", "quantities": [{"quantity": "heaped less flat, for the whole cluster (positive if flat is lower), in eV", "methods_and_checks": ["Slab DFT in our DFT code, on the lowest flat and heaped clusters that a search with learned potentials and DFT found. Each semilocal method relaxed those, and any hybrid's or VASP's values are single points. A positive binding is a gain. One that breaks or much stretches a bond of the slab counts as reacted, and is used only where no other was found, or where most clusters react. A cluster is heaped if an atom sits on top of others, or stands over 1.2 Å above one and clearly further from the slab, so an upright one counts. Any other is called flat, and can be tilted, puckered or even three-dimensional. Either may be a saddle. This method missed our own marks against measurements. In r²SCAN+rVV10, dimers' binding on metals had a median error of 47% (0.09 eV; always guessing the measured median gives 34%), too strong in 6 of 14, with the right sign in 10 of 11 changes over 0.1 eV. Lone atoms' binding, nearly all on metals, had a median error of 26% (0.53 eV; always guessing the measured median gives 15%), too strong in 21 of 26, with the right sign in 48 of 62 changes over 0.1 eV. Whether the flat cluster of six is the lower gave the observed wetting in 50 of 59 pairs, and wrongly said 'wets' in 9 and 'does not wet' in 0, while guessing that metals alone are wetted gets 50. No nitride, silica or passivated face was among these. The search can miss a form's lowest cluster, and the slab, its mesh or a sheet's cell can be too small. A search of twice the effort from another seed, on 25 random pairs whose surface mostly stays intact, ended over 0.1 eV lower for 8 of 129 structures and as much higher for 1 (by at most 1.2 eV, or 11% of that one's binding against free atoms). It found 6 forms that the first hadn't, and missed 3. With a denser mesh (and a metal one layer thicker) or a wider sheet, the binding per atom of 12 clusters of four against free atoms moved by at most 0.09 eV (2%). Heaped less flat moved by at most 0.11 eV (10% of its mean size), but for one case whose new search missed the lowest heap, by 2.0 eV."], "members": [{"member": "3 atoms", "note": "Its flat form's atoms differ in height by 1.1 Å, so that form isn't a level layer. A reacted structure lies 8.0 eV lower in r²SCAN+rVV10. Its own record lists doubts.", "r²SCAN+rVV10": 0.22, "PBEsol": 0.27, "rev-vdW-DF2": 0.12}, {"member": "4 atoms", "note": "A reacted structure lies 8.8 eV lower in r²SCAN+rVV10. Its own record lists doubts.", "r²SCAN+rVV10": -0.39, "PBEsol": -0.75, "rev-vdW-DF2": -0.54, "HSE06+D3(BJ)": -0.41, "r²SCAN+rVV10 in VASP": -0.38}, {"member": "5 atoms", "note": "Its flat form's atoms differ in height by 1.1 Å, so that form isn't a level layer. A reacted structure lies 9.4 eV lower in r²SCAN+rVV10. Its own record lists doubts.", "r²SCAN+rVV10": -1.52, "PBEsol": -1.49, "rev-vdW-DF2": -1.4}, {"member": "6 atoms", "note": "A reacted structure lies 10.8 eV lower in r²SCAN+rVV10. Its own record lists doubts.", "r²SCAN+rVV10": -2.02, "PBEsol": -2.34, "rev-vdW-DF2": -1.93, "HSE06+D3(BJ)": -1.31}], "agreement": {"margin": 0.05, "all methods": {"on_each_member's_sign": {"agree": 4, "disagree": 0}, "on_each_pair's_order": {"agree": 6, "disagree": 0}}, "PBEsol against r²SCAN+rVV10": {"on_each_member's_sign": {"agree": 4, "disagree": 0}, "on_each_pair's_order": {"agree": 6, "disagree": 0}, "mean_difference": -0.15, "mean_absolute_difference_as_percent_of_the_mean_size": 18.3, "mean_absolute_difference_in_changes_between_members_as_percent_of_their_mean_size": 20.1}, "rev-vdW-DF2 against r²SCAN+rVV10": {"on_each_member's_sign": {"agree": 4, "disagree": 0}, "on_each_pair's_order": {"agree": 6, "disagree": 0}, "mean_difference": -0.01, "mean_absolute_difference_as_percent_of_the_mean_size": 11.1, "mean_absolute_difference_in_changes_between_members_as_percent_of_their_mean_size": 12.7}, "HSE06+D3(BJ) against r²SCAN+rVV10": {"on_each_member's_sign": {"agree": 2, "disagree": 0}, "on_each_pair's_order": {"agree": 1, "disagree": 0}, "mean_difference": 0.345, "mean_absolute_difference_as_percent_of_the_mean_size": 30.3, "mean_absolute_difference_in_changes_between_members_as_percent_of_their_mean_size": 44.8}}}, {"quantity": "binding of the last atom, against a lone adatom, in eV", "methods_and_checks": ["Slab DFT in our DFT code, on the lowest flat and heaped clusters that a search with learned potentials and DFT found. Each semilocal method relaxed those, and any hybrid's or VASP's values are single points. A positive binding is a gain. One that breaks or much stretches a bond of the slab counts as reacted, and is used only where no other was found, or where most clusters react. A cluster is heaped if an atom sits on top of others, or stands over 1.2 Å above one and clearly further from the slab, so an upright one counts. Any other is called flat, and can be tilted, puckered or even three-dimensional. Either may be a saddle. This method missed our own marks against measurements. In r²SCAN+rVV10, dimers' binding on metals had a median error of 47% (0.09 eV; always guessing the measured median gives 34%), too strong in 6 of 14, with the right sign in 10 of 11 changes over 0.1 eV. Lone atoms' binding, nearly all on metals, had a median error of 26% (0.53 eV; always guessing the measured median gives 15%), too strong in 21 of 26, with the right sign in 48 of 62 changes over 0.1 eV. Whether the flat cluster of six is the lower gave the observed wetting in 50 of 59 pairs, and wrongly said 'wets' in 9 and 'does not wet' in 0, while guessing that metals alone are wetted gets 50. No nitride, silica or passivated face was among these. The search can miss a form's lowest cluster, and the slab, its mesh or a sheet's cell can be too small. A search of twice the effort from another seed, on 25 random pairs whose surface mostly stays intact, ended over 0.1 eV lower for 8 of 129 structures and as much higher for 1 (by at most 1.2 eV, or 11% of that one's binding against free atoms). It found 6 forms that the first hadn't, and missed 3. With a denser mesh (and a metal one layer thicker) or a wider sheet, the binding per atom of 12 clusters of four against free atoms moved by at most 0.09 eV (2%). Heaped less flat moved by at most 0.11 eV (10% of its mean size), but for one case whose new search missed the lowest heap, by 2.0 eV."], "members": [{"member": "3 atoms", "note": "In r²SCAN+rVV10 the lone adatom has sunk into the surface, while 3 of the 3 atoms of the cluster that the energies use lie over 1.5 Å higher. So its bindings against lone adatoms include the cost of bringing those up, and don't say how atoms bind when they meet on top of the surface. Its flat form's atoms differ in height by 1.1 Å, so that form isn't a level layer. A reacted structure lies 8.0 eV lower in r²SCAN+rVV10. Its own record lists doubts.", "r²SCAN+rVV10": -0.35, "PBEsol": 0.39, "rev-vdW-DF2": 0.14}, {"member": "4 atoms", "note": "In r²SCAN+rVV10 the lone adatom has sunk into the surface, while 4 of the 4 atoms of the cluster that the energies use lie over 1.5 Å higher. So its bindings against lone adatoms include the cost of bringing those up, and don't say how atoms bind when they meet on top of the surface. A reacted structure lies 8.8 eV lower in r²SCAN+rVV10. Its own record lists doubts.", "r²SCAN+rVV10": 0.53, "PBEsol": 1.08, "rev-vdW-DF2": 0.89}, {"member": "5 atoms", "note": "In r²SCAN+rVV10 the lone adatom has sunk into the surface, while 5 of the 5 atoms of the cluster that the energies use lie over 1.5 Å higher. So its bindings against lone adatoms include the cost of bringing those up, and don't say how atoms bind when they meet on top of the surface. Its flat form's atoms differ in height by 1.1 Å, so that form isn't a level layer. A reacted structure lies 9.4 eV lower in r²SCAN+rVV10. Its own record lists doubts.", "r²SCAN+rVV10": 0.98, "PBEsol": 1.21, "rev-vdW-DF2": 1.12}, {"member": "6 atoms", "note": "In r²SCAN+rVV10 the lone adatom has sunk into the surface, while 6 of the 6 atoms of the cluster that the energies use lie over 1.5 Å higher. So its bindings against lone adatoms include the cost of bringing those up, and don't say how atoms bind when they meet on top of the surface. A reacted structure lies 10.8 eV lower in r²SCAN+rVV10. Its own record lists doubts.", "r²SCAN+rVV10": 1.14, "PBEsol": 1.6, "rev-vdW-DF2": 1.26}], "agreement": {"margin": 0.05, "all methods": {"on_each_member's_sign": {"agree": 3, "disagree": 1}, "on_each_pair's_order": {"agree": 6, "disagree": 0}}, "PBEsol against r²SCAN+rVV10": {"on_each_member's_sign": {"agree": 3, "disagree": 1}, "on_each_pair's_order": {"agree": 6, "disagree": 0}, "mean_difference": 0.495, "mean_absolute_difference_as_percent_of_the_mean_size": 66.0, "mean_absolute_difference_in_changes_between_members_as_percent_of_their_mean_size": 32.9}, "rev-vdW-DF2 against r²SCAN+rVV10": {"on_each_member's_sign": {"agree": 3, "disagree": 1}, "on_each_pair's_order": {"agree": 6, "disagree": 0}, "mean_difference": 0.278, "mean_absolute_difference_as_percent_of_the_mean_size": 37.0, "mean_absolute_difference_in_changes_between_members_as_percent_of_their_mean_size": 27.0}}}, {"quantity": "energy per atom over the bulk metal, in eV", "methods_and_checks": ["Slab DFT in our DFT code, on the lowest flat and heaped clusters that a search with learned potentials and DFT found. Each semilocal method relaxed those, and any hybrid's or VASP's values are single points. A positive binding is a gain. One that breaks or much stretches a bond of the slab counts as reacted, and is used only where no other was found, or where most clusters react. A cluster is heaped if an atom sits on top of others, or stands over 1.2 Å above one and clearly further from the slab, so an upright one counts. Any other is called flat, and can be tilted, puckered or even three-dimensional. Either may be a saddle. This method missed our own marks against measurements. In r²SCAN+rVV10, dimers' binding on metals had a median error of 47% (0.09 eV; always guessing the measured median gives 34%), too strong in 6 of 14, with the right sign in 10 of 11 changes over 0.1 eV. Lone atoms' binding, nearly all on metals, had a median error of 26% (0.53 eV; always guessing the measured median gives 15%), too strong in 21 of 26, with the right sign in 48 of 62 changes over 0.1 eV. Whether the flat cluster of six is the lower gave the observed wetting in 50 of 59 pairs, and wrongly said 'wets' in 9 and 'does not wet' in 0, while guessing that metals alone are wetted gets 50. No nitride, silica or passivated face was among these. The search can miss a form's lowest cluster, and the slab, its mesh or a sheet's cell can be too small. A search of twice the effort from another seed, on 25 random pairs whose surface mostly stays intact, ended over 0.1 eV lower for 8 of 129 structures and as much higher for 1 (by at most 1.2 eV, or 11% of that one's binding against free atoms). It found 6 forms that the first hadn't, and missed 3. With a denser mesh (and a metal one layer thicker) or a wider sheet, the binding per atom of 12 clusters of four against free atoms moved by at most 0.09 eV (2%). Heaped less flat moved by at most 0.11 eV (10% of its mean size), but for one case whose new search missed the lowest heap, by 2.0 eV."], "members": [{"member": "3 atoms", "note": "Its flat form's atoms differ in height by 1.1 Å, so that form isn't a level layer. A reacted structure lies 8.0 eV lower in r²SCAN+rVV10. Its own record lists doubts.", "r²SCAN+rVV10": 3.6, "PBEsol": 3.57, "rev-vdW-DF2": 3.47}, {"member": "4 atoms", "note": "A reacted structure lies 8.8 eV lower in r²SCAN+rVV10. Its own record lists doubts.", "r²SCAN+rVV10": 3.25, "PBEsol": 3.16, "rev-vdW-DF2": 3.08}, {"member": "5 atoms", "note": "Its flat form's atoms differ in height by 1.1 Å, so that form isn't a level layer. A reacted structure lies 9.4 eV lower in r²SCAN+rVV10. Its own record lists doubts.", "r²SCAN+rVV10": 2.96, "PBEsol": 2.89, "rev-vdW-DF2": 2.81}, {"member": "6 atoms", "note": "A reacted structure lies 10.8 eV lower in r²SCAN+rVV10. Its own record lists doubts.", "r²SCAN+rVV10": 2.73, "PBEsol": 2.64, "rev-vdW-DF2": 2.6}], "agreement": {"margin": 0.04, "all methods": {"on_each_member's_sign": {"agree": 4, "disagree": 0}, "on_each_pair's_order": {"agree": 6, "disagree": 0}}, "PBEsol against r²SCAN+rVV10": {"on_each_member's_sign": {"agree": 4, "disagree": 0}, "on_each_pair's_order": {"agree": 6, "disagree": 0}, "mean_difference": -0.07, "mean_absolute_difference_as_percent_of_the_mean_size": 2.2, "mean_absolute_difference_in_changes_between_members_as_percent_of_their_mean_size": 6.9}, "rev-vdW-DF2 against r²SCAN+rVV10": {"on_each_member's_sign": {"agree": 4, "disagree": 0}, "on_each_pair's_order": {"agree": 6, "disagree": 0}, "mean_difference": -0.145, "mean_absolute_difference_as_percent_of_the_mean_size": 4.6, "mean_absolute_difference_in_changes_between_members_as_percent_of_their_mean_size": 4.8}}}]}